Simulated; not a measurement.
{"property": "segregation of a dopant, solute or vacancy to a planar fault", "host": "GaN", "host_structure": "wurtzite", "fault": "prismatic stacking fault on (1 1 -2 0), with a shift of 1/2[1 -1 0 1]", "guest": "Be on a site of Ga, at a charge of −1", "series": ["Guests on sites of Ga at the prismatic stacking fault on (1 1 -2 0), with a shift of 1/2[1 -1 0 1] in wurtzite GaN"], "definition": "A segregation energy is that of the cell with the guest at a site, less that with it at the reference, 12.0 Å from the fault's middle. A negative one means that the fault binds the guest. The cell has a uniform background of opposite charge, and no free carriers. The record is for this charge alone, which needn't be the stable one.", "method": "r²SCAN, with plane waves and PAW, in a fixed periodic cell of 240 sites, in which the faults lie 24 Å apart and the guest 10.4 Å from its images. The learned potential PET-MAD, which knows no charge, relaxed 24 starts, with the guest or its neighbours pushed off each site. r²SCAN relaxed every atom, from each ideal site, shaken and without symmetry. The plane waves faded out smoothly about a cutoff of 510 eV, with Gaussian smearing of 0.01 eV, and energies are taken to zero width. The k-mesh was 2×2×1, shifted off Γ. The DFT code's search for lower electronic states ran on each final structure, and included magnetic ones. HSE06 and PBEsol repeated the main sites as single points on r²SCAN's structures, at 480 and 480 eV. The structures were scaled by 1.000 for PBEsol, which brings the pure host to that functional's own volume. There is no spin–orbit coupling, and no vibration or temperature. Neighbours are listed out to 2.37 Å, or to 1.22 times the nearest one's distance if that is more.", "known_errors": "No segregation energy has been checked against a measurement. Wider or longer cells moved ten guests' energies by 0.003 eV (3%) on average, and at most by 0.019. A search with about three times the starts, and harder shakes, changed one of 32 cases drawn at random by over 0.01 eV: an interstitial H, by 0.08. None of those guests had a lone pair.", "segregation_energy_on_the_site_nearest_the_fault's_middle_eV": {"r2SCAN": -0.073, "HSE06": -0.089, "PBEsol": -0.063}, "agreement": "The methods agree on the sign. They span 0.026, or 35% of their mean size.", "sites": [{"height_ang": 0.92, "segregation_energy_eV": {"r2SCAN": -0.073, "HSE06": -0.089, "PBEsol": -0.063}, "r2SCAN": {"without_the_guest": {"neighbours_ang": "1 N at 1.914, 1 N at 1.942, 1 N at 1.960, 1 N at 2.017", "bader_charge_e": 1.65}, "neighbours_ang": "1 N at 1.785, 1 N at 1.807, 1 N at 1.868, 1 N at 1.879", "move_off_the_site_ang": 0.07, "bader_charge_e": 1.73, "gap_on_a_mesh_that_misses_the_band_edges_eV": 2.96}}, {"height_ang": 2.47, "segregation_energy_eV": {"r2SCAN": -0.064, "HSE06": -0.065, "PBEsol": -0.064}, "r2SCAN": {"without_the_guest": {"neighbours_ang": "1 N at 1.902, 1 N at 1.936, 1 N at 1.945, 1 N at 1.954", "bader_charge_e": 1.68}, "neighbours_ang": "1 N at 1.765, 1 N at 1.803, 1 N at 1.822, 1 N at 1.856", "move_off_the_site_ang": 0.02, "bader_charge_e": 1.74, "gap_on_a_mesh_that_misses_the_band_edges_eV": 3.0}}, {"height_ang": 4.07, "segregation_energy_eV": {"r2SCAN": -0.011}, "r2SCAN": {"without_the_guest": {"neighbours_ang": "2 N at 1.945, 2 N at 1.950", "bader_charge_e": 1.67}, "neighbours_ang": "2 N at 1.825, 2 N at 1.829", "move_off_the_site_ang": 0.0, "bader_charge_e": 1.74, "gap_on_a_mesh_that_misses_the_band_edges_eV": 3.04}}, {"height_ang": 5.66, "segregation_energy_eV": {"r2SCAN": 0.003}, "r2SCAN": {"without_the_guest": {"neighbours_ang": "3 N at 1.945, 1 N at 1.954", "bader_charge_e": 1.67}, "neighbours_ang": "1 N at 1.821, 2 N at 1.828, 1 N at 1.832", "move_off_the_site_ang": 0.01, "bader_charge_e": 1.74, "gap_on_a_mesh_that_misses_the_band_edges_eV": 3.05}}, {"height_ang": -10.44, "segregation_energy_eV": {"r2SCAN": 0.0}, "r2SCAN": {"without_the_guest": {"neighbours_ang": "3 N at 1.946, 1 N at 1.953", "bader_charge_e": 1.67}, "neighbours_ang": "3 N at 1.827, 1 N at 1.832", "move_off_the_site_ang": 0.0, "bader_charge_e": 1.74, "gap_on_a_mesh_that_misses_the_band_edges_eV": 3.07}}, {"height_ang": 12.03, "role": "the reference", "stands_at_eV": 0.0, "r2SCAN": {"without_the_guest": {"neighbours_ang": "3 N at 1.946, 1 N at 1.953", "bader_charge_e": 1.67}, "neighbours_ang": "3 N at 1.827, 1 N at 1.832", "move_off_the_site_ang": 0.0, "bader_charge_e": 1.74, "gap_on_a_mesh_that_misses_the_band_edges_eV": 3.08}}], "clean_fault_r2SCAN": {"energy_mJ_per_m2": 1021, "expansion_along_the_normal_ang": 0.185, "volume_for_each_site_ang3": 11.47}, "perfect_crystal_r2SCAN": {"space_group": "P6_3mc (186)", "unstrained_cell_to_which_the_indices_refer": {"a_ang": 3.184, "b_ang": 3.184, "c_ang": 5.184, "alpha": 90.0, "beta": 90.0, "gamma": 120.0}, "bulk_modulus_at_fixed_shape_and_sites_GPa": 197, "unstrained_gap_eV": 2.37}, "structures_r2SCAN": {"about": "The atoms are those nearest the guest, in Å from it, with z along the fault's normal.", "cell_ang": [[10.369, 0.0, 0.0], [0.0, 11.029, 0.0], [-2.592, 0.0, 24.063]], "at_a_height_of_0.92_ang": ["Be 0.000 0.000 0.000", "N 0.604 0.884 1.428", "N -1.806 0.076 -0.015", "N 0.640 -1.755 0.018", "N 0.623 0.162 -1.765", "Ga 0.004 -1.718 -1.806", "Ga 0.003 0.035 3.058", "Ga 0.005 2.711 1.479", "Ga 2.531 0.968 1.494", "Ga -2.541 0.956 1.486", "Ga 0.005 -2.698 1.516", "Ga -2.547 -1.773 -0.003", "Ga 2.564 -1.772 -0.006", "Ga -2.533 0.083 -1.821", "Ga 2.547 0.089 -1.834", "N -1.934 -1.844 -1.865", "N 3.278 0.115 -0.022", "Ga 0.010 0.984 -3.355"], "at_the_reference": ["Be 0.000 0.000 0.000", "N 0.604 -1.723 0.000", "N 0.604 0.864 1.492", "N 0.604 0.864 -1.492", "N -1.832 -0.001 0.000", "Ga -2.542 0.898 1.551", "Ga -2.542 0.898 -1.551", "Ga -2.542 -1.795 0.000", "Ga 0.008 0.003 -3.113", "Ga 0.008 0.003 3.113", "Ga 2.542 0.904 1.559", "Ga 2.542 0.904 -1.560", "Ga 2.543 -1.805 0.000", "Ga 0.010 2.704 -1.560", "Ga 0.010 2.703 1.560", "Ga 0.010 -2.709 -1.553", "Ga 0.010 -2.709 1.553", "N 3.259 -0.001 0.000"]}, "run_times": ["r²SCAN relaxation of the perfect crystal, in the DFT code (4 atoms): 12 s on 8 vCPUs (AMD EPYC).", "a search of a boundary's structures on the learned potential PET-MAD (60 atoms): 46 s on 16 vCPUs (AMD EPYC).", "r²SCAN relaxation of a fault, with single points of it and of the perfect crystal, in the DFT code (60 atoms): 368 s on 16 vCPUs (AMD EPYC).", "a search of a guest's sites and forms on the learned potential PET-MAD (240 atoms): 78 s on 16 vCPUs (AMD EPYC).", "r²SCAN runs of the wide cell without a guest, in the DFT code, 2 runs (240 atoms): 22 to 142 s each on 16 vCPUs (AMD EPYC).", "r²SCAN relaxation and single point of a guest at one site, in the DFT code, 6 runs (240 atoms): 347 to 734 s each on 16 vCPUs (AMD EPYC, Intel Xeon).", "HSE06 single points on r²SCAN's structures, in the DFT code (240 atoms): 1,740 s on 32 vCPUs (AMD EPYC).", "PBEsol search for the perfect crystal's volume, in the DFT code (4 atoms): 4 s on 8 vCPUs (AMD EPYC).", "PBEsol single points on r²SCAN's structures, in the DFT code, 3 runs (240 atoms): 242 to 492 s each on 16 vCPUs (AMD EPYC 9755, Intel Xeon 6975P-C)."]}